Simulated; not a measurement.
{"subject": "Segregation of Rh to the Σ3 (110) twist boundary of Mo (bcc)", "series": ["Guests at the Σ3 (110) twist boundary of Mo (bcc), in which the guest changes", "Rh at the grain boundaries of Mo (bcc), in which the boundary changes", "Rh at the Σ3 (110) twist boundary of bcc metals, in which the host changes"], "method": "Plane-wave PAW r²SCAN, at a cutoff of 450 eV, with no spin–orbit coupling, zero-point energy or entropy. The periodic cell has 156 sites and one guest for every 0.84 nm² of the boundary, 9.5 Å from its images. Its size is fixed, and its second boundary, whose atoms are held, is 15.6 Å away. The learned potential PET-MAD proposed forms at the boundary from 27 starts. r²SCAN relaxed 7 of those forms, mostly the likeliest to be lowest. The perfect crystal, in a cell of 128 sites, was searched likewise. The starts had the guest both on sites and in holes, and an atom that it replaces goes to the perfect crystal. The boundary has more symmetry than the whole cell, so some of the forms that were relaxed may be near copies. Only the lowest of any that match is listed. A guest beside a vacancy wasn't tried, and a large one may lie lower there. Relaxations ran to 0.015 eV/Å, looser than the program's default, on 4 k-points with a Gaussian smearing of 0.25 eV. Each energy is a single point on 23 k-points, at a smearing of 0.15 eV, with a search for lower electronic states, extrapolated to no smearing. In those the program solves a few k-points and interpolates to the rest, which isn't its default, and the search's trials take a coarser mesh. The other cells' meshes are about as dense. The other methods are such single points on r²SCAN's lowest structures, scaled to their own volume of Mo: PBEsol (360 eV, lengths × 0.9932) and RPBE (360 eV, lengths × 1.008). Neighbours are an element's atoms up to 1.25 times as far as its nearest. A segregation energy is a form's energy less that of the guest's lowest form in the perfect crystal, so a negative one means that the boundary binds it. Whether the guest would dissolve or precipitate isn't tested.", "known_errors": "In our tests on 14 cases in metals, twice the area moved the lowest segregation energy by 0.04 eV on average (6% of the mean size, and at most 0.20 eV), and the change in the work of separation by 0.05 eV on average (5% of the mean size, and at most 0.39 eV). Harder searches on other potentials found a form over 0.05 eV lower, in the bulk or at the boundary, in none of 40 random cases, and on the faces in 1 of 40.", "lab_check": "This sort missed its lab check, of segregation energies in metals. Differences between guests' enthalpies in one metal were off by 0.43 eV, or 139% of their measured size. The median of three of our higher-energy boundaries stood for a polycrystal. Ours is the lowest site's energy at 0 K, while a measurement is made hot, and averages over many sites.", "clean_boundary": {"method": "r²SCAN", "crystal": "bcc", "sigma": 3, "disorientation_deg": 60.0, "energy_J_m2": 0.673, "excess_volume_A": 0.07, "work_of_separation_J_m2": 5.39, "roomiest_hole_radius_A": 1.93, "roomiest_hole_radius_in_the_bulk_A": 1.76, "repeat_in_coincidence_cells": 1, "found_by": "A search of 2,604 trials on interatomic potentials, ranked by the learned PET-MAD, varied the grains' slide, the boundary's number of atoms and its repeat, at the crystal's composition. r²SCAN relaxed the lowest candidates, and this is the lowest of those that ended soundly, or the simplest that ties with it."}, "in_the_perfect_crystal": [{"form": "in place of Mo", "r²SCAN": {"site_without_the_guest": {"neighbours": "14 Mo at a mean 2.91 Å", "Voronoi_volume_A3": 15.6}, "guest_to_neighbours_A": {"Mo": [2.76, 2.76, 2.76, 2.76, 2.76, 2.76, 2.76, 2.77, 3.1, 3.1, 3.1, 3.1, 3.11, 3.11]}, "guest_Voronoi_volume_A3": 15.9, "largest_move_of_the_host_A": 0.05, "guest_Bader_charge_e": -0.96}}], "at_the_boundary": [{"form": "in place of Mo, 1.2 Å from the plane", "r²SCAN": {"site_without_the_guest": {"neighbours": "13 Mo at a mean 2.89 Å", "Voronoi_volume_A3": 15.8}, "guest_to_neighbours_A": {"Mo": [2.69, 2.69, 2.7, 2.72, 2.72, 2.79, 2.84, 2.86, 3.02, 3.08, 3.1, 3.11, 3.12]}, "guest_Voronoi_volume_A3": 15.9, "largest_move_of_the_host_A": 0.07, "guest_Bader_charge_e": -0.95, "segregation_energy_eV": -0.51}}, {"form": "in place of Mo, 1.1 Å from the plane (the roomiest site)", "r²SCAN": {"site_without_the_guest": {"neighbours": "14 Mo at a mean 2.93 Å", "Voronoi_volume_A3": 16.1}, "guest_to_neighbours_A": {"Mo": [2.73, 2.75, 2.77, 2.77, 2.77, 2.78, 2.78, 2.78, 3.11, 3.11, 3.14, 3.14, 3.17, 3.19]}, "guest_Voronoi_volume_A3": 16.2, "largest_move_of_the_host_A": 0.06, "guest_Bader_charge_e": -0.95, "segregation_energy_eV": -0.43}}, {"form": "in place of Mo, 3.4 Å from the plane (the tightest site)", "r²SCAN": {"site_without_the_guest": {"neighbours": "14 Mo at a mean 2.90 Å", "Voronoi_volume_A3": 15.5}, "guest_to_neighbours_A": {"Mo": [2.74, 2.75, 2.75, 2.76, 2.76, 2.76, 2.76, 2.77, 3.06, 3.07, 3.09, 3.09, 3.12, 3.13]}, "guest_Voronoi_volume_A3": 15.8, "largest_move_of_the_host_A": 0.07, "guest_Bader_charge_e": -0.94, "segregation_energy_eV": -0.02}}], "lowest_form": {"segregation_energy_eV": {"r²SCAN": -0.51, "PBEsol": -0.48, "RPBE": -0.47}, "agreement": "The methods agree on the sign. In r²SCAN, PBEsol and RPBE the boundary binds the guest. They span 0.04 eV, or 8% of the largest."}, "cohesion": {"method": "The cell is parted at the weakest cut that was found for the clean boundary (others may be as weak) by 13 Å of vacuum, with a dipole correction, and relaxed. The change in the work of separation is the guest's energy on the faces less that in its lowest form at the boundary (Rice and Wang's measure), so a positive one strengthens it and a negative one embrittles it. This is ideal brittle parting, with no plasticity, and it matters only as far as the guest gathers there. r²SCAN relaxed 3 of the potential's forms on the faces.", "lab_check": "This sort passed its lab check, of the sign of a guest's effect on cohesion in metals. Most of those measurements are loose, and the size of the change is unchecked.", "with_the_guest_in_its_lowest_form_on_or_just_under_either_face": {"form": "in place of Mo, in the outermost plane of a face", "r²SCAN": {"site_without_the_guest": {"neighbours": "10 Mo at a mean 2.86 Å"}, "guest_to_neighbours_A": {"Mo": [2.63, 2.63, 2.78, 2.78, 2.78, 2.78, 3.0, 3.0, 3.13, 3.13]}, "largest_move_of_the_host_A": 0.06, "guest_Bader_charge_e": -0.92, "change_in_work_function_eV": -0.02, "segregation_energy_eV": -0.94}, "change_in_work_of_separation_eV_per_guest": {"r²SCAN": -0.43, "PBEsol": -0.4, "RPBE": -0.46}, "at_this_coverage": {"r²SCAN": {"J_m2": -0.08, "percent_of_the_clean_work": -1.5}}, "agreement": "The methods agree on the sign. In r²SCAN, PBEsol and RPBE it lowers the work of separation of the boundary. They span 0.06 eV, or 13% of the largest."}, "with_the_guest_left_where_that_cut_finds_it": {"form": "in place of Mo, in the outermost plane of a face", "r²SCAN": {"site_without_the_guest": {"neighbours": "10 Mo at a mean 2.87 Å"}, "guest_to_neighbours_A": {"Mo": [2.63, 2.63, 2.78, 2.78, 2.78, 2.78, 2.99, 2.99, 3.13, 3.13]}, "largest_move_of_the_host_A": 0.06, "guest_Bader_charge_e": -0.92, "change_in_work_function_eV": -0.01, "segregation_energy_eV": -0.93}, "change_in_work_of_separation_eV_per_guest": {"r²SCAN": -0.42, "PBEsol": -0.38, "RPBE": -0.44}, "at_this_coverage": {"r²SCAN": {"J_m2": -0.08, "percent_of_the_clean_work": -1.5}}, "agreement": "The methods agree on the sign. In r²SCAN, PBEsol and RPBE it lowers the work of this parting, which isn't the easiest. They span 0.06 eV, or 14% of the largest."}}, "structure": {"about": "The lowest form at the boundary, relaxed in r²SCAN, in Å, from the guest outwards. The boundary is normal to z.", "cell": [[7.718, 5.457, 0.0], [-7.718, 5.457, 0.0], [-1.294, -1.03, 29.101]], "atoms": "Rh 0.00 0.00 0.00; Mo -1.32 0.15 -2.33; Mo 2.55 -0.86 -0.04; Mo -1.35 -0.85 2.18; Mo 1.26 0.99 2.20; Mo -0.04 -2.72 -0.03; Mo -0.05 2.79 -0.05; Mo -2.64 1.02 -0.13; Mo 1.23 1.08 -2.34; Mo 1.23 -1.73 2.15; Mo 1.22 -1.67 -2.28; Mo -2.58 -1.72 -0.09; Mo 2.49 1.87 -0.04; Mo -1.31 1.86 2.13; Mo -1.35 -2.60 -2.40; Mo -1.35 2.88 -2.40; Mo 2.50 -3.56 -0.03; Mo -0.05 0.07 4.38; Mo -1.33 -3.57 2.16; Mo 3.81 0.06 2.16; Mo -3.90 0.06 2.16; Mo 1.24 3.70 2.16; Mo 3.82 -0.73 -2.39; Mo 1.24 3.79 -2.33; Mo -3.88 -0.72 -2.40; Mo -0.06 -0.74 -4.57; Mo 3.81 2.01 -2.39; Mo -0.05 1.98 -4.58; Mo -3.90 2.00 -2.39; Mo -0.05 -2.66 4.38; Mo 2.53 -0.84 4.38; Mo 3.82 -2.67 2.16; Mo 1.24 -4.49 2.17; Mo 1.24 -4.41 -2.33; Mo -3.90 -2.66 2.15; Mo -2.62 0.98 4.38; Mo 5.10 1.00 -0.10; Mo -0.05 2.80 4.38; Mo 2.51 0.16 -4.57; Mo -5.20 -0.84 -0.04; Mo 5.12 -1.75 -0.09; Mo -2.62 -1.75 4.39; Mo -2.62 1.08 -4.60; Mo 2.53 1.89 4.39; Mo -0.04 -5.41 -0.04; Mo -2.61 -1.65 -4.59; Mo -0.05 -3.47 -4.59; Mo 2.52 -2.56 -4.58; Mo 2.52 2.89 -4.59; Mo 2.52 -3.56 4.38; Mo -0.05 4.71 -4.59; Mo 5.10 0.98 4.38; Mo 6.38 -0.84 2.16; Mo -1.33 -0.84 6.61; Mo 1.24 0.99 6.61; Mo 6.37 0.16 -2.39; Mo -5.19 -0.84 4.38; Mo -5.19 0.16 -4.59; Mo -1.33 0.16 -6.81; Mo 5.10 -1.76 4.37; Mo 5.09 1.07 -4.60; Mo -0.05 -5.39 4.38; Mo 1.24 -1.74 6.61; Mo 1.24 1.07 -6.81; Mo -1.33 1.89 6.61; Mo 5.09 -1.65 -4.60; Mo 1.24 -1.66 -6.81; Mo -1.33 -2.57 -6.82; Mo -1.33 2.89 -6.82; Mo -1.33 -3.57 6.62; Mo 3.81 0.07 6.62; Mo -3.91 0.08 6.62; Mo 1.24 3.72 6.61; Mo 3.81 -0.75 -6.82; Mo -3.91 -0.74 -6.82; Mo 1.24 3.80 -6.81; Mo 3.81 1.98 -6.81; Mo 1.24 -4.47 6.61; Mo 3.81 -2.66 6.62; Mo -3.91 1.98 -6.81; Mo -3.90 -2.65 6.62; Mo 1.24 -4.39 -6.81; Mo -0.05 0.08 8.83; Mo -0.04 -0.75 -9.04; Mo -0.05 -2.65 8.82; Mo 6.38 -0.84 6.61; Mo 2.53 -0.84 8.84; Mo -0.04 1.98 -9.04; Mo -0.05 2.81 8.82; Mo -2.62 0.99 8.84; Mo 6.38 0.16 -6.82; Mo -2.62 -1.74 8.84; Mo 2.53 1.89 8.84; Mo 2.52 0.16 -9.04; Mo -2.62 1.07 -9.05; Mo -2.62 -1.66 -9.04; Mo -0.04 -3.48 -9.04; Mo 2.52 -2.57 -9.05; Mo 2.52 2.89 -9.05; Mo 2.53 -3.56 8.84; Mo -0.04 4.71 -9.05; Mo 5.10 0.99 8.84; Mo -5.19 -0.84 8.84; Mo -0.05 -5.38 8.83; Mo 5.10 -1.74 8.84; Mo -5.19 0.16 -9.04; Mo 5.10 1.07 -9.05; Mo 5.10 -1.66 -9.04; Mo 1.23 1.01 11.03; Mo -1.32 -0.83 11.04; Mo 1.23 -1.72 11.03; Mo -1.32 1.89 11.04; Mo -1.33 0.15 -11.27; Mo 1.24 1.06 -11.28; Mo 1.24 -1.67 -11.28; Mo -1.33 -2.58 -11.28; Mo -1.32 -3.56 11.04; Mo 1.23 3.74 11.03; Mo -1.33 2.88 -11.28; Mo 3.81 0.07 11.10; Mo -3.91 0.07 11.10; Mo 3.81 -0.75 -11.28; Mo -3.90 -0.75 -11.28; Mo 1.23 -4.45 11.03; Mo 1.24 3.79 -11.28; Mo 3.81 -2.66 11.10; Mo -3.91 -2.66 11.10; Mo 3.81 1.97 -11.27; Mo -3.90 1.98 -11.27; Mo 1.24 -4.39 -11.28; Mo 6.39 -0.83 11.04; Mo 6.39 0.15 -11.27; Mo -0.05 0.04 13.33; Mo -0.04 -0.76 -13.50; Mo -0.05 -2.69 13.33; Mo -0.05 2.77 13.33; Mo -0.04 1.97 -13.50; Mo 2.53 0.95 13.40; Mo -2.63 -0.90 13.40; Mo 2.53 0.15 -13.50; Mo 2.53 -1.78 13.40; Mo -2.63 1.82 13.40; Mo -2.61 1.06 -13.49; Mo -2.61 -1.67 -13.49; Mo -0.04 -3.49 -13.50; Mo 2.53 -2.58 -13.51; Mo 2.53 2.88 -13.51; Mo -2.63 -3.63 13.40; Mo -0.04 4.70 -13.51; Mo 5.09 -0.90 13.40; Mo -0.05 -5.42 13.33; Mo -5.18 0.95 13.40; Mo 5.10 1.06 -13.49; Mo -5.19 0.15 -13.50; Mo -5.18 -1.78 13.40; Mo 5.10 -1.67 -13.49"}, "run_times": ["relaxations with the learned potential PET-MAD, which propose the guest's sites, 3 runs (128 to 156 atoms): 68 to 96 s each on 16 vCPUs (AMD EPYC).", "r²SCAN relaxation, 13 runs (128 to 156 atoms): 177 to 654 s each on 8 vCPUs (AMD EPYC, AMD EPYC 9755, Intel Xeon).", "r²SCAN single point, with a search for lower electronic states, in the DFT code, 3 runs (128 to 156 atoms): 340 to 2,015 s each on 16 vCPUs (AMD EPYC).", "PBEsol stresses of the perfect crystal, for its lattice, in the DFT code (1 atoms): 5 s on 16 vCPUs (AMD EPYC).", "PBEsol single point, with a search for lower electronic states, in the DFT code, 3 runs (128 to 156 atoms): 243 to 982 s each on 16 vCPUs (AMD EPYC, Intel Xeon).", "PBEsol single point, with a search for lower electronic states, in the DFT code (128 atoms): 25 s on one H200.", "RPBE stresses of the perfect crystal, for its lattice, in the DFT code (1 atoms): 4 s on 16 vCPUs (AMD EPYC).", "RPBE single point, with a search for lower electronic states, in the DFT code, 3 runs (128 to 156 atoms): 309 to 1,215 s each on 16 vCPUs (AMD EPYC, Intel Xeon, Intel Xeon Platinum 8488C).", "RPBE single point, with a search for lower electronic states, in the DFT code (128 atoms): 15 s on one H200.", "r²SCAN single point, with a search for lower electronic states, in the DFT code, 9 runs (156 atoms): 60 to 109 s each on one H100.", "r²SCAN relaxation (156 atoms): 14 s on one H200.", "r²SCAN relaxation, 3 runs (156 to 157 atoms): 416 to 535 s each on 16 vCPUs (AMD EPYC, Intel Xeon).", "r²SCAN relaxation (156 atoms): 16 s on one H100.", "r²SCAN single point, with a search for lower electronic states, in the DFT code (156 atoms): 82 s on one H200.", "PBEsol single point, with a search for lower electronic states, in the DFT code, 3 runs (156 atoms): 37 to 42 s each on one H100.", "RPBE single point, with a search for lower electronic states, in the DFT code, 3 runs (156 atoms): 37 to 47 s each on one H100."]}